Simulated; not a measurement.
{"formula": "FrRb4Br5", "space_group": "Immm", "property": "orbital make-up of the electronic states", "method": {"name": "r²SCAN+rVV10, with Löwdin's projections of the states", "program": "our DFT code", "known_error": "In our tests on 61 crystals, our DFT code and VASP agreed within 0.05 eV on a centre and 1 point on a share nine times in ten, but another choice of orbitals often changes a share by 10 to 60% of itself, and typically moves a centre by 0.1 eV, or by 0.3 for an early metal's d and 0.7 for a metal's p."}, "notes": ["Our DFT code projects the states on free atoms' orbitals, made orthogonal by Löwdin's method, and our own script averages over energy, so counts and shares are approximate.", "A shell's centre is the mean energy of the middle 80% of its filled states, over all its element's atoms, and its marks are the means around their 10% and 90% points. Its count includes its share of the bonds, so a formally empty shell has one too.", "Energies are from the valence-band top, and states are counted down to −17 eV. A shell may have gaps between its marks, so its centre is a mean and needn't be a level. Weight in a distant band can pull a mark far out, and the centre too.", "The shares of the highest filled and the lowest empty state are means over any states that are degenerate with them. Those within 0.3 eV can differ, since a flatter band nearby can outweigh that state.", "These states are calculated without spin–orbit coupling, which would split Br 4p and Rb 4p.", "The remaining notes are on the crystal's structure and ground state.", "Nearly all the compounds of Fr from which the hull is built are copies of like elements' compounds, so a missing competing phase is likelier than usual.", "The gap of a halide in r²SCAN+rVV10 is typically 25 to 35% too narrow, by our tests.", "With spin–orbit coupling a gap in r²SCAN+rVV10 is usually too narrow, so it needn't be nearer the real one than the gap without."], "caution": "Some of these results are doubtful; see the notes after them.", "values": {"filled_shells": {"Rb 4p": {"electrons_per_atom": 6.0, "centre_eV": -8.9, "lower_mark_eV": -9.0, "upper_mark_eV": -8.8}, "Br 4p": {"electrons_per_atom": 5.8, "centre_eV": -0.48, "lower_mark_eV": -0.8, "upper_mark_eV": -0.2}}, "shares_within_0.3_eV_of_the_valence_band_top_percent": {"Br 4p": 96, "the rest": 4}, "shares_within_0.3_eV_of_the_conduction_band_bottom_percent": {"Br 4p": 2, "the rest": 98}, "shares_of_the_highest_filled_state_percent": {"Br 4p": 91, "the rest": 9}, "shares_of_the_lowest_empty_state_percent": {"the rest": 100}}, "structure": {"cell": {"a": 4.894, "b": 6.989, "c": 24.672}, "sites": [["Fr", "2a", 0, 0, 0], ["Rb", "4i", 0, 0, 0.2045], ["Rb", "4i", 0, 0, 0.3989], ["Br", "2d", 0.5, 0, 0.5], ["Br", "4j", 0.5, 0, 0.1092], ["Br", "4j", 0.5, 0, 0.302]], "relaxed_in": "r²SCAN+rVV10", "starting_structure": "a guess, made by putting other elements into another crystal's structure, with its cell estimated from like compounds, by learned potentials and a fit to DFT's volumes"}, "ground_state": {"method": "r²SCAN+rVV10", "program": "our DFT code", "energy_above_hull_meV_per_atom": 22, "magnetic_order": "none"}, "notes_on_the_results": {"notes": ["The highest energy at which Rb 4p holds most of the states is −8.73 eV, and the next band begins 3.25 eV above that.", "The rest of the states lies in shells that aren't named, such as most elements' outer s, or in no orbital, as between the atoms. At the conduction-band bottom it is so large that the named shells are a poor description. Most metals' empty p shells aren't projected on, so their neighbours' counts and shares take in part of that weight."]}, "run_times": {"this_property": ["Our DFT code, r²SCAN+rVV10 single point with density of states (10 atoms, 5×5×5 k-mesh, 12×12×12 k-mesh for the density of states): 41 s on 16 vCPUs (AMD EPYC)."]}}